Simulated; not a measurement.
{"material": "P6₃/mcm Sc₅Si₃(0001) on P-42₁m BaS₃(101)", "family": "metals on semiconductors and insulators", "design": {"substrate": "BaS3", "film": "Sc5Si3", "fit": 1}, "method": "One abrupt interface between two stoichiometric slabs in vacuum, at 0 K, with the film strained to the substrate. Indices are on the axes of each space group's standard setting. Each crystal was relaxed beforehand in r²SCAN+rVV10 in VASP. The learned potential PET-MAD ranked its faces and endings, and with D3 chose the arrangement, and but for magnetic metals and some other magnets set the film's thinning and inner displacements and each slab's far face, which DFT holds as they are. r²SCAN+rVV10 in our DFT code (PAW, 480 eV, dipole correction) relaxed up to 6 Å on each side of the interface, and the same atoms of each slab alone, for up to three pairs of endings. The values are those of the pair with the highest work of separation less the cost of its two cuts, which is the potential's less what the bare slabs gain in DFT. Band edges are those of the unstrained bulk crystals in HSE06, plus any spin–orbit shift from r²SCAN in VASP, lined up by the atoms' potentials in each slab's middle, and followed to the interface along any field there.", "check_against_measurements": {"summary": "The barriers were compared with published measurements on 249 pairs, whatever face was measured and with a pair's two barriers related by its measured gap, and were 0.45 eV off for electrons and 0.53 for holes (root mean square), with the largest misses on wide gaps. Their differences between two substrates under one metal beat predicting none, though for electrons only narrowly without the gaps of over 5 eV, but those between two metals on one substrate didn't: they were 0.44 eV off against 0.38, though 70% of those measured at 0.2 eV or more had the right sign. The works were compared with those of 62 pairs, mostly from liquid drops on ceramics or glass and then raised by 28% (the median by which the solid metals' calculated surface energies exceed their liquids' measured surface tensions), and were 0.76 J/m² too high on average, most of all on nitrides, SiC and diamond, and their differences were worse than predicting none (1.04 against 0.54 J/m²). The dipole is unchecked. Where two metals' barriers were calculated to differ by 0.65 eV or more, the measured difference was typically a third of that, so a ranking of metals is the calculation's, and may not hold in real contacts. The 25 electron barriers that were calculated at 0.6 eV or less, with 1.5 eV or more for holes, were 0.5 eV too low on average. About a fifth of the library was added after this comparison: most of its magnets, ordered alloys and semimetals, every crystal of over 24 atoms, and those with Pr, Nd or a noble gas. Eleven electron barriers with those metals, seven of them Cr's, were then 0.77 eV off, or 0.43 without Cr on BN, which was 2.2 eV too low. Three more were stopped unfinished.", "properties": {"electron barrier": {"bar": "missed, with an error in a change of substrate of 0.63 eV, against a bar of 0.40 and 1.31 for predicting no change", "least_change_taken_as_resolved": "0.65 eV"}, "hole barrier": {"bar": "missed, with an error in a change of substrate of 0.80 eV, against a bar of 0.40 and 1.71 for predicting no change", "least_change_taken_as_resolved": "0.8 eV"}}, "failed": {"a barrier's change between two metals on one substrate": "an error of 0.44 eV, against a bar of 0.40 and 0.38 for predicting no change", "work of separation": "an error in a change of 1.04 J/m², against a bar of 0.45 and 0.54 for predicting no change"}}, "known_limit": "Against measurements of liquid metals on crystals with a gap, this method's works of separation did worse than predicting no change. They are those of ideal, clean faces, and can be many times the measured ones, above all on diamond, SiC and nitrides.", "warnings": ["Nothing tests how far the two crystals would react in time, or whether this interface could be grown. Other faces, endings or oxygen contents can give very different values."], "caution": "Some of these results are doubtful; see the notes after them.", "substrate": {"formula": "BaS3", "space_group": "P-42_1m", "lattice_lengths_A": [6.869, 6.869, 4.164], "face": "(101)", "cells_in_the_ending": 1, "outer_planes_before_relaxing": "S, Ba at 0.6 Å, S₂ at 1.3 Å, S₂ at 1.6 Å", "on_the_relaxed_bare_face": "each element's outermost atom lies at a depth of 0.0 Å for S and 0.8 Å for Ba", "hse06_gap_eV": 2.45, "r2scan_rvv10_gap_without_spin_orbit_coupling_eV": 1.77, "spin_orbit_coupling_included": true, "bare_ionisation_energy_eV": 5.07, "bare_electron_affinity_eV": 2.61}, "film": {"formula": "Sc5Si3", "space_group": "P6_3/mcm", "lattice_lengths_A": [7.882, 7.882, 5.826], "face": "(0001)", "cells_in_the_ending": 1, "outer_planes_before_relaxing": "Sc₂, Sc₃Si₃ at 1.5 Å, Sc₂ at 2.9 Å", "on_the_relaxed_bare_face": "each element's outermost atom lies at a depth of 0.0 Å for Sc and 1.3 Å for Si", "note": "The lattice lengths are the unstrained crystal's, and the bare levels the strained film's.", "bare_work_function_eV": 2.45}, "fit": "2 cells of Sc₅Si₃(0001) on 2 of BaS₃(101), with [11-20] along [10-1], in 110.3 Å² and 160 atoms; the film is strained by +1.9% and +0.6% in the plane and −0.4% along its normal", "values": {"electron_barrier_eV": 0.96, "hole_barrier_eV": 1.49, "work_of_separation_J_per_m2": 3.66, "shortest_distance_across_A": 2.35, "interface_dipole_eV": -1.12}, "standard_errors": {}, "definitions": {"electron_barrier_eV": "The substrate's conduction edge less the Fermi level.", "hole_barrier_eV": "The Fermi level less the substrate's valence edge.", "work_of_separation_J_per_m2": "The energy to part the interface into two relaxed slabs, with the film still strained.", "shortest_distance_across_A": "The shortest distance between an atom of the substrate and one of the film.", "interface_dipole_eV": "How far joining raises the film's levels against the substrate's, from where a common vacuum level puts them."}, "search": ["the learned potential PET-MAD, with D3's dispersion, relaxed 64 placings of 3 pairs of endings, and has a work of separation of 3.43 J/m² for this one", "BaS₃ ends, before relaxing and in one cell of its face, in S, Ba at 0.6 Å, S₂ at 1.3 Å, S₂ at 1.6 Å", "Sc₅Si₃ ends, before relaxing and in one cell of its face, in Sc₂, Sc₃Si₃ at 1.5 Å, Sc₂ at 2.9 Å"], "other_endings": ["in the same DFT with Sc₅Si₃ ending in Sc, Sc₃Si₃ at 1.5 Å, Sc₂ at 2.9 Å (the cut goes through a plane of Sc₂, and leaves it partly filled, with Sc), which ranks 1.50 J/m² behind: electron barrier 0.77 eV, hole barrier 1.69 eV, dipole −0.59 eV and work of separation 2.14 J/m², with a bare work function of 2.79 eV for Sc₅Si₃ and Si–S nearest across (its joined cell's furthest atom, of S, moved 3.08 Å; less sure, for a rearranged joined cell and the start of a reaction or of mixing)"], "bonding": "shortest distance across 2.35 Å (Sc–S, the film's atom first); contacts within 1.17 times their covalent radii and 0.7 Å of both atoms' shortest: Sc–S 20.8 per nm² at 2.35–2.87 Å, Si–Ba 0.9 per nm² at 3.67 Å", "structure": {"cell_A": [[0.0, 8.032, 0.0], [-13.738, 0.0, 0.0], [0.0, 0.0, 46.08]], "symbols": "S Ba S S S S Ba S S Ba S S S S Ba S S Ba S S S S Ba S S Ba S S S S Ba S S Ba S S S S Ba S S Ba S S S S Ba S S Ba S S S S Ba S S Ba S S S S Ba S S Ba S S S S Ba S S Ba S S S S Ba S S Ba S S S S Ba S S Ba S S S S Ba S Sc Sc Sc Si Si Si Sc Sc Sc Sc Sc Si Si Si Sc Sc Sc Sc Sc Si Si Si Sc Sc Sc Sc Sc Si Si Si Sc Sc Sc Sc Sc Si Si Si Sc Sc Sc Sc Sc Si Si Si Sc Sc Sc Sc Sc Si Si Si Sc Sc Sc Sc Sc Si Si Si Sc Sc", "substrate_atoms": 96, "positions_from_the_learned_potential_A": [[-2.24, 2.55, 6.98], [-3.43, 7.82, 7.81], [-4.58, 4.75, 8.24], [-6.81, 7.42, 8.28], [-3.37, 3.09, 8.62], [-1.21, 5.82, 8.56], [-6.93, 2.9, 9.3], [-5.68, 7.95, 9.94], [-2.2, 0.55, 10.63], [-3.45, 5.65, 11.16], [-4.68, 2.69, 11.86], [-6.88, 5.26, 11.89], [-3.46, 1.05, 12.21], [-1.23, 3.61, 12.21], [-6.87, 0.6, 12.93], [-5.64, 5.72, 13.49], [-2.2, 6.45, 14.16], [-3.43, 3.54, 14.71], [-4.67, 0.53, 15.43], [-6.87, 3.09, 15.45], [-3.43, 6.92, 15.76], [-1.23, 1.46, 15.78], [-6.87, 6.48, 16.5], [-5.64, 3.56, 17.05], [-2.2, 4.29, 17.72], [-3.43, 1.38, 18.28], [-4.67, 6.4, 19.0], [-6.87, 0.93, 19.01], [-3.43, 4.76, 19.32], [-1.23, 7.33, 19.34], [-6.87, 4.32, 20.06], [-5.64, 1.4, 20.61], [-2.2, 2.14, 21.28], [-3.43, 7.25, 21.84], [-4.66, 4.21, 22.58], [-6.84, 6.76, 22.62], [-3.43, 2.57, 22.91], [-1.22, 5.18, 22.99], [-6.9, 2.18, 23.72], [-5.58, 7.25, 24.22], [-2.08, 0.1, 25.23], [-3.44, 4.99, 25.32], [-4.94, 2.04, 26.25], [-7.64, 4.06, 26.52], [-1.88, 2.63, 28.26], [-1.08, 6.74, 28.43], [-7.09, 7.65, 26.99], [-4.48, 6.45, 28.04], [-9.11, 2.55, 6.98], [-10.3, 7.82, 7.81], [-11.45, 4.75, 8.24], [-13.68, 7.42, 8.28], [-10.24, 3.09, 8.62], [-8.08, 5.82, 8.56], [-0.06, 2.9, 9.3], [-12.55, 7.95, 9.94], [-9.07, 0.55, 10.63], [-10.32, 5.65, 11.16], [-11.55, 2.69, 11.86], [-0.01, 5.26, 11.89], [-10.33, 1.05, 12.21], [-8.1, 3.61, 12.21], [0.0, 0.6, 12.93], [-12.51, 5.72, 13.49], [-9.07, 6.45, 14.16], [-10.3, 3.54, 14.71], [-11.53, 0.53, 15.43], [0.0, 3.09, 15.45], [-10.3, 6.92, 15.76], [-8.1, 1.46, 15.78], [0.0, 6.48, 16.5], [-12.51, 3.56, 17.05], [-9.07, 4.29, 17.72], [-10.3, 1.38, 18.28], [-11.53, 6.4, 19.0], [0.0, 0.93, 19.01], [-10.3, 4.76, 19.32], [-8.1, 7.33, 19.34], [0.0, 4.32, 20.06], [-12.51, 1.4, 20.61], [-9.07, 2.14, 21.28], [-10.3, 7.25, 21.84], [-11.59, 4.21, 22.59], [-13.73, 6.8, 22.57], [-10.33, 2.58, 22.87], [-8.12, 5.16, 22.99], [-0.07, 2.02, 23.37], [-12.4, 7.33, 24.08], [-9.2, 0.08, 24.84], [-10.39, 4.89, 25.45], [-11.73, 2.99, 28.23], [-13.54, 5.49, 26.91], [-10.3, 1.4, 26.05], [-7.8, 2.72, 28.13], [-13.21, 0.63, 26.85], [-10.09, 6.7, 28.19], [-5.55, 4.23, 39.09], [-0.48, 3.38, 39.1], [-2.29, 0.21, 39.09], [-3.07, 2.77, 39.07], [-7.35, 2.27, 39.08], [-4.77, 6.78, 39.07], [-5.07, 1.26, 37.95], [-2.77, 5.28, 37.95], [-2.18, 2.25, 36.35], [-0.48, 7.3, 36.35], [-5.65, 6.27, 36.35], [-4.67, 3.71, 36.37], [-7.35, 0.38, 36.37], [-3.17, 7.72, 36.37], [-2.78, 5.28, 34.94], [-5.06, 1.26, 34.94], [-5.66, 4.3, 33.49], [-0.48, 3.23, 33.54], [-2.17, 0.27, 33.56], [-3.2, 2.82, 33.47], [-7.35, 2.12, 33.46], [-4.67, 6.88, 33.46], [-5.1, 1.24, 31.88], [-2.78, 5.26, 32.1], [-2.2, 2.2, 30.71], [-0.51, 7.25, 30.82], [-5.54, 6.32, 30.49], [-4.66, 3.76, 30.8], [-7.44, 0.31, 30.61], [-3.12, 7.65, 30.83], [-2.72, 4.96, 29.09], [-3.27, 0.74, 27.21], [-12.42, 0.21, 39.09], [-7.35, 7.4, 39.1], [-9.16, 4.23, 39.09], [-9.94, 6.79, 39.07], [-0.49, 6.28, 39.08], [-11.64, 2.77, 39.07], [-11.94, 5.27, 37.95], [-9.64, 1.26, 37.95], [-9.05, 6.27, 36.35], [-7.35, 3.28, 36.35], [-12.52, 2.26, 36.35], [-11.54, 7.73, 36.37], [-0.49, 4.4, 36.37], [-10.04, 3.71, 36.37], [-9.64, 1.26, 34.94], [-11.93, 5.28, 34.94], [-12.54, 0.3, 33.54], [-7.35, 7.28, 33.44], [-9.02, 4.3, 33.52], [-10.04, 6.86, 33.51], [-0.48, 6.14, 33.54], [-11.49, 2.85, 33.47], [-11.92, 5.33, 32.06], [-9.66, 1.24, 31.97], [-9.19, 6.3, 30.55], [-7.35, 3.19, 30.56], [-12.49, 2.35, 30.62], [-11.65, 7.8, 30.73], [-0.48, 4.41, 30.93], [-10.05, 3.71, 30.9], [-9.89, 1.33, 28.65], [-12.2, 5.38, 28.93]], "relaxed_positions_A": [[-2.24, 2.55, 6.98], [-3.43, 7.82, 7.81], [-4.58, 4.75, 8.24], [-6.81, 7.42, 8.28], [-3.37, 3.09, 8.62], [-1.21, 5.82, 8.56], [-6.93, 2.9, 9.3], [-5.68, 7.95, 9.94], [-2.2, 0.55, 10.63], [-3.45, 5.65, 11.16], [-4.68, 2.69, 11.86], [-6.88, 5.26, 11.89], [-3.46, 1.05, 12.21], [-1.23, 3.61, 12.21], [-6.87, 0.6, 12.93], [-5.64, 5.72, 13.49], [-2.2, 6.45, 14.16], [-3.43, 3.54, 14.71], [-4.67, 0.53, 15.43], [-6.87, 3.09, 15.45], [-3.43, 6.92, 15.76], [-1.23, 1.46, 15.78], [-6.87, 6.48, 16.5], [-5.64, 3.56, 17.05], [-2.2, 4.29, 17.72], [-3.43, 1.38, 18.28], [-4.67, 6.4, 19.0], [-6.87, 0.93, 19.01], [-3.43, 4.76, 19.32], [-1.23, 7.33, 19.34], [-6.87, 4.32, 20.06], [-5.64, 1.4, 20.61], [-2.2, 2.14, 21.28], [-3.43, 7.25, 21.84], [-4.72, 4.18, 22.54], [-6.9, 6.71, 22.52], [-3.48, 2.53, 22.88], [-1.28, 5.17, 23.05], [-7.0, 2.1, 23.67], [-5.67, 7.22, 24.11], [-1.88, 0.35, 25.25], [-4.0, 4.64, 25.57], [-5.09, 1.79, 26.02], [-7.45, 4.2, 26.52], [-2.41, 3.25, 27.98], [-1.51, 8.37, 29.12], [-7.01, 7.56, 26.99], [-4.21, 6.65, 28.01], [-9.11, 2.55, 6.98], [-10.3, 7.82, 7.81], [-11.45, 4.75, 8.24], [-13.68, 7.42, 8.28], [-10.24, 3.09, 8.62], [-8.08, 5.82, 8.56], [-0.06, 2.9, 9.3], [-12.55, 7.95, 9.94], [-9.07, 0.55, 10.63], [-10.32, 5.65, 11.16], [-11.55, 2.69, 11.86], [-0.01, 5.26, 11.89], [-10.33, 1.05, 12.21], [-8.1, 3.61, 12.21], [0.0, 0.6, 12.93], [-12.51, 5.72, 13.49], [-9.07, 6.45, 14.16], [-10.3, 3.54, 14.71], [-11.53, 0.53, 15.43], [0.0, 3.09, 15.45], [-10.3, 6.92, 15.76], [-8.1, 1.46, 15.78], [0.0, 6.48, 16.5], [-12.51, 3.56, 17.05], [-9.07, 4.29, 17.72], [-10.3, 1.38, 18.28], [-11.53, 6.4, 19.0], [0.0, 0.93, 19.01], [-10.3, 4.76, 19.32], [-8.1, 7.33, 19.34], [0.0, 4.32, 20.06], [-12.51, 1.4, 20.61], [-9.07, 2.14, 21.28], [-10.3, 7.25, 21.84], [-11.58, 4.21, 22.61], [-13.75, 6.74, 22.6], [-10.33, 2.57, 22.87], [-8.18, 5.13, 22.93], [-0.08, 2.06, 23.44], [-12.39, 7.26, 24.09], [-9.2, 0.06, 24.86], [-10.32, 4.89, 25.49], [-11.68, 2.96, 28.22], [-13.64, 5.63, 27.36], [-10.19, 1.48, 26.05], [-7.53, 2.73, 28.08], [-13.05, 0.46, 26.93], [-9.91, 6.8, 28.17], [-5.34, 4.43, 39.12], [-0.28, 3.59, 39.13], [-2.08, 0.42, 39.12], [-2.86, 2.97, 39.09], [-7.15, 2.47, 39.11], [-4.56, 6.99, 39.1], [-4.86, 1.46, 37.97], [-2.56, 5.48, 37.97], [-1.98, 2.46, 36.38], [-0.28, 7.5, 36.38], [-5.45, 6.48, 36.38], [-4.46, 3.92, 36.4], [-7.15, 0.59, 36.4], [-2.96, 7.93, 36.4], [-2.57, 5.48, 34.97], [-4.86, 1.47, 34.97], [-5.49, 4.52, 33.45], [-0.29, 3.43, 33.5], [-1.94, 0.53, 33.59], [-3.04, 3.06, 33.5], [-7.16, 2.32, 33.49], [-4.41, 7.12, 33.32], [-4.98, 1.55, 31.88], [-2.56, 5.37, 32.05], [-2.12, 2.5, 30.42], [-0.26, 7.48, 31.02], [-5.28, 6.52, 30.43], [-4.51, 3.97, 30.76], [-7.26, 0.52, 30.52], [-3.01, 7.86, 31.11], [-1.97, 5.56, 28.78], [-3.2, 0.93, 27.13], [-12.21, 0.41, 39.12], [-7.15, 7.61, 39.13], [-8.95, 4.43, 39.12], [-9.73, 6.99, 39.09], [-0.28, 6.49, 39.11], [-11.43, 2.97, 39.1], [-11.73, 5.48, 37.97], [-9.43, 1.47, 37.97], [-8.85, 6.47, 36.38], [-7.15, 3.49, 36.38], [-12.31, 2.46, 36.38], [-11.33, 7.93, 36.4], [-0.28, 4.6, 36.4], [-9.83, 3.91, 36.4], [-9.44, 1.46, 34.97], [-11.73, 5.48, 34.97], [-12.32, 0.51, 33.58], [-7.17, 7.47, 33.43], [-8.83, 4.51, 33.52], [-9.85, 7.07, 33.52], [-0.28, 6.33, 33.62], [-11.29, 3.06, 33.45], [-11.74, 5.52, 32.1], [-9.42, 1.41, 31.98], [-8.99, 6.47, 30.58], [-7.2, 3.43, 30.5], [-12.3, 2.46, 30.68], [-11.41, 7.93, 30.73], [-0.26, 4.6, 30.79], [-9.89, 3.9, 30.89], [-9.7, 1.46, 28.67], [-11.87, 5.36, 29.02]], "largest_force_eV_per_A": 0.062}, "notes_on_the_results": {"warnings": ["The joined cell has rearranged, moving an atom of S in BaS₃ by 6.0 Å and an atom of Sc in Sc₅Si₃ by 2.7 Å, and another search could end elsewhere.", "The crystals have begun to react or mix, and the values include that. These atoms have lost at least half of their shortest bonds to their own crystal, and are bonded to the other: 9 S of BaS₃ (from S to Sc) and 1 Sc of Sc₅Si₃ (from Si to S)."]}, "run_times": ["structure search with the learned potential PET-MAD and D3 (160 atoms): 483 s on 16 vCPUs (AMD EPYC).", "r²SCAN+rVV10 potentials and edges of a bulk crystal in our DFT code (8 atoms): 10 s on 16 vCPUs (Intel Xeon).", "HSE06 band edges of a bulk crystal in our DFT code (8 atoms): 15 s on 16 vCPUs (Intel Xeon).", "r²SCAN+rVV10 relaxation of a slab in our DFT code, 5 runs (64 to 160 atoms): 96 to 1,833 s each on 16 vCPUs (Intel Xeon).", "r²SCAN+rVV10 single point of a slab in our DFT code, 5 runs (64 to 160 atoms): 39 to 384 s each on 16 vCPUs (AMD EPYC, Intel Xeon)."]}